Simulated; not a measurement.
{"formula": "Bi2Pd3RhO8", "space_group": "P-1", "property": "plasma frequency and Fermi velocity", "method": {"name": "r²SCAN", "program": "The DFT code and BoltzTraP2 26.3.1", "known_error": "In our tests on 28 metals, its plasma frequencies missed the measured ones by 13% in the median and were mostly too high, most of all in the magnets Fe and FeSn, at 1.7 and 2.6 times the measured."}, "notes": ["BoltzTraP2 interpolated the bands from 1668 irreducible k-points. The sums over the Fermi surface are at 300 K, without spin–orbit coupling. The plasma frequency is Drude's, unscreened. All electrons are taken to have one mean free path λ, which isn't calculated. Correlations that make electrons heavier are left out."], "structure": {"cell": {"a": 5.596, "b": 6.06, "c": 6.455, "alpha": 114.63, "beta": 96.45, "gamma": 110.57}, "sites": [["Bi", "2i", 0.3611, 0.2459, 0.6511], ["Pd", "1a", 0, 0, 0], ["Pd", "1d", 0.5, 0, 0], ["Pd", "1g", 0, 0.5, 0.5], ["Rh", "1c", 0, 0.5, 0], ["O", "2i", 0.0169, 0.8642, 0.2393], ["O", "2i", 0.1463, 0.3967, 0.2273], ["O", "2i", 0.3371, 0.861, 0.6471], ["O", "2i", 0.3785, 0.6477, 0.9922]], "relaxed_in": "r²SCAN", "starting_structure": "a guess, made by putting other elements into another crystal's structure, and relaxing or resizing it with learned potentials"}, "values": {"plasma_frequency_eV": 2.1, "rms_fermi_velocity_1e5_m_per_s": 2.85, "resistivity_times_mean_free_path_1e-16_ohm_m2": 37.2, "lowest_plasma_frequency_eV": 0.77, "highest_plasma_frequency_eV": 3.38, "resistivity_times_mean_free_path_along_best_axis_1e-16_ohm_m2": 16.7, "resistivity_times_mean_free_path_along_worst_axis_1e-16_ohm_m2": 134}, "ground_state": {"method": "r²SCAN", "program": "dft", "energy_above_hull_meV_per_atom": 0, "magnetic_order": "none"}, "notes_on_the_results": {"notes": ["The plasma frequency is 3.38 eV at 2° from a, 1.09 at 20° from the normal to the ab plane and 0.77 at 16° from [01−1], with a root mean square of 2.10. On their own k-mesh, these sums have 0.26 states per eV and atom at the Fermi level.", "The resistivity times λ is 16.7 × 10⁻¹⁶ Ω m² at 2° from a, 76.0 at 20° from the normal to the ab plane and 134 at 15° from [01−1], with a harmonic mean of 37.2.", "The remaining notes are on the crystal's structure and ground state.", "The ground state's Fermi level lies about 0.5 eV below a gap of about 0.6 eV, with 1 hole between them for every 14 atoms."]}, "run_times": {"this_property": ["r²SCAN single point with band energies, 6 runs (14 atoms, 252 k-points): from 18 s to 32 s (both of those: bands at 320 k-points) on 16 vCPUs (AMD EPYC), summing to 2.6 min.", "BoltzTraP2, band interpolation and Boltzmann transport, 3 runs (14 atoms, 3 bands): from 5 s (221 irreducible k-points) to 18 s (1,668 irreducible k-points) on 4 vCPUs (AMD EPYC), summing to 29 s.", "Together these used 43 vCPU-minutes."]}}